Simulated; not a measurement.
{"formula": "Y3Mg2Sb3O14", "space_group": "R-3m", "property": "Bader charges", "method": {"name": "r²SCAN, with Bader's analysis of the density", "program": "our DFT code", "known_error": "In our tests on over 100 crystals, our DFT code's and VASP's mean charges of an element differed by 0.01 e in the median, and by about 0.3 e at most, in perchlorates, where our DFT code's match a calculation with all the electrons."}, "notes": ["Sites are numbered by element in the order of the structure's list, and are given only where an element's atoms differ by 0.05 e or more.", "A Bader charge is not an oxidation state: in a salt it's usually smaller, and in an alloy it also counts how the atoms share the space.", "Our own script averages the atoms' charges, and gives any maximum of the density on a bond between two like atoms of a non-metal or metalloid to those atoms.", "The values leave out spin–orbit coupling.", "The remaining notes are on the crystal's structure and ground state.", "The gap in r²SCAN is typically 20 to 30% too narrow, by our tests."], "structure": {"cell": {"a": 7.315, "c": 17.252}, "sites": [["Y", "9d", 0.5, 0, 0.5], ["Mg", "3a", 0, 0, 0], ["Mg", "3b", 0, 0, 0.5], ["Sb", "9e", 0.5, 0, 0], ["O", "6c", 0, 0, 0.1168], ["O", "18h", 0.136, 0.864, 0.6891], ["O", "18h", 0.146, 0.854, 0.4444]], "relaxed_in": "r²SCAN", "starting_structure": "a guess, made by putting other elements into another crystal's structure, and relaxing or resizing it with learned potentials"}, "values": {"mean_charges_e": {"Y": 2.29, "Mg": 1.77, "Sb": 3.1, "O": -1.41}, "charges_of_unlike_sites_e": {"O1": -1.52, "O2": -1.38, "O3": -1.4}, "mean_basin_volumes_Å3": {"Y": 12.5, "Mg": 5.1, "Sb": 8.8, "O": 13.8}}, "ground_state": {"method": "r²SCAN", "program": "our DFT code", "energy_above_hull_meV_per_atom": 0, "magnetic_order": "none"}, "run_times": {"this_property": ["Our DFT code, r²SCAN single point with Bader charges (22 atoms, 175 k-points): 21 s on 4 vCPUs (AMD EPYC)."]}}